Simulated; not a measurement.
{"formula": "TiTaMn", "space_group": "Imma", "property": "magnetocrystalline anisotropy and orbital moments", "method": {"name": "r²SCAN with spin–orbit coupling, in the projected form, by second variation, summed by tetrahedra, without the spins' canting", "program": "dft", "known_error": "On 20 ferromagnetic metals in our tests, given their measured structures and orders, it had the measured easy direction for 16 and the anisotropy constant within a factor of two for 10, but another order can reverse its sign. r²SCAN has no unique form for spins that can tilt. On 60 random magnets with small cells, in the DFT code but with smearing, older PAW data and coarser k-meshes, the spin–orbit part in its multicollinear form, which we trust less, differed from the projected form's by a median of 21%, and had the other sign for 6."}, "notes": ["With so heavy an element, second variation can be a third off a self-consistent result.", "The anisotropy is for 0 K, and includes the dipolar energy. We haven't tested the orbital moments against measurements.", "The remaining notes are on the crystal's structure and ground state.", "r²SCAN can give a metal moments that are too large, or that the real one lacks, and can choose the wrong order."], "structure": {"cell": {"a": 5.161, "b": 5.394, "c": 6.923}, "sites": [["Ti", "4e", 0, 0.25, 0.6178], ["Ta", "4a", 0, 0, 0], ["Mn", "4c", 0.25, 0.25, 0.25]], "relaxed_in": "r²SCAN", "starting_structure": "a guess, made by putting other elements into a known structure and scaling its cell"}, "values": {"anisotropy_constant_MJ_per_m3": 1.67, "anisotropy_energy_meV_per_magnetic_atom": 0.5, "easy_axis": "c", "hard_axis": "b", "direction_is_clear_of_the_k_point_error": true, "spin_magnetisation_T": 0.12, "orbital_moments_μB": {"spins along c": {"Ti": -0.037, "Ta": -0.025, "Mn": -0.016}, "spins along a": {"Ti": -0.031, "Ta": -0.03, "Mn": -0.02}}}, "ground_state": {"method": "r²SCAN", "program": "dft", "energy_above_hull_meV_per_atom": 123, "magnetic_order": "ferrimagnetic"}, "notes_on_the_results": {"notes": ["Spin–orbit coupling is added to the collinear state by second variation. In r²SCAN the spin moments within atomic spheres are Ti −0.74, Ta −0.31, Mn 2.04 μB. The magnetic atoms are taken to be those of Mn.", "The easiest direction is c. Spins along a cost 0.50 meV per magnetic atom more, and along b, the hardest, 0.69. The barrier between the first two is K = 1.67 MJ/m³, to within about 0.08 from the k-points and how they are summed.", "In meV per magnetic atom, the energy along a less that along c is made of +0.51 from spin–orbit coupling in second variation with smearing, +0.05 from removing the smearing and −0.05 from the dipolar fields between the atoms (without a sample's shape). Half the change in each element's spin–orbit energy is Ti −0.01, Ta +0.34, Mn +0.09. That splits what two elements cause together equally between them, and would add up to the first part if second order were exact.", "Orbital moments are means over a site's atoms, projected on orthogonalised (Löwdin) atomic orbitals, in second variation, and positive where parallel to the atom's spin.", "The anisotropy field 2|K|/M would be 35.5 T and the hardness 12.28, but no field, magnetic hardness or energy product is given as a value where μ₀M is under 0.2 T.", "The dipolar part is summed over the spin density of the run without spin–orbit coupling. It leaves out each atom's field on itself, taking an atom to be all the points that lie nearest to it.", "In its projected form, r²SCAN sees the spin density only along the direction that is being tested, so a tilt of the spins away from that direction has no exchange field. Symmetry lets the spins cant when they lie along some of these directions. The projected form leaves out the energy of that canting, which can exceed the whole anisotropy, and reverse its sign.", "The finest k-mesh has 11,664 points. The directions' energies are summed on it by tetrahedra, which have no smearing but converge more slowly with the k-mesh. The density, the spin and orbital moments and the elements' shares have a Gaussian smearing of 0.1 eV. The PAW data and the cutoff, of 528 eV, are the defaults of the DFT code."]}, "run_times": {"this_property": ["r²SCAN single point (6 atoms, 432 k-points, spin-polarised): 27 s on 4 vCPUs (Intel Xeon).", "NumPy and SciPy, dipolar sum over the spin density: 3 s on 4 vCPUs (Intel Xeon).", "r²SCAN single point with force-theorem magnetic anisotropy, continued from the converged state, 2 runs (6 atoms, 432 k-points, spin-polarised): 3.9 min (3,456-point k-mesh for the non-self-consistent bands) and 8.7 min (11,664-point k-mesh for the non-self-consistent bands) on 4 vCPUs (Intel Xeon).", "Together these used 52 vCPU-minutes."]}}